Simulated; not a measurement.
{"material": "P6₃/mmc BN(0001) on Fddd BaAu₂P₄(011)", "family": "junctions of semiconductors and insulators", "design": {"substrate": "BaAu2P4", "film": "BN", "fit": 1}, "method": "One abrupt interface between two stoichiometric slabs in vacuum, at 0 K, with the film strained to the substrate. Indices are on the axes of each space group's standard setting. Each crystal was relaxed beforehand in r²SCAN+rVV10 in VASP. The learned potential PET-MAD ranked its faces and endings, and with D3 chose the arrangement, and but for magnetic metals and some other magnets set the film's thinning and inner displacements and each slab's far face, which DFT holds as they are. r²SCAN+rVV10 in our DFT code (PAW, 480 eV, dipole correction) relaxed up to 6 Å on each side of the interface, and the same atoms of each slab alone, for up to three pairs of endings. The values are those of the pair with the highest work of separation less the cost of its two cuts, which is the potential's less what the bare slabs gain in DFT. Band edges are those of the unstrained bulk crystals in HSE06, plus any spin–orbit shift from r²SCAN in VASP, lined up by the atoms' potentials in each slab's middle, and followed to the interface along any field there.", "check_against_measurements": {"summary": "The valence offsets were compared with published measurements on 103 pairs, whatever face was measured, and the conduction offsets on 40, many of them derived from measured gaps. They were 0.91 and 0.93 eV off (root mean square). Half of the valence offsets were within 0.38 eV, but 19 missed by over 1 eV, and the worst by 3.9 eV. Sorted afterwards, those with a face that is said to be made neutral by a partly filled plane, or with a warning of a field, did no better than predicting no change, and those with a gap of over 6 eV were about 1.2 eV off. The work and the dipole are unchecked. About a fifth of the library was added after this comparison: most of its magnets, ordered alloys and semimetals, every crystal of over 24 atoms, and those with Pr, Nd or a noble gas.", "properties": {"valence offset": {"bar": "missed, with a mean error in a change of 0.92 eV, against a bar of 0.35 and 1.76 for predicting no change", "least_change_taken_as_resolved": "0.95 eV"}, "conduction offset": {"bar": "missed, with a mean error in a change of 0.70 eV, against a bar of 0.35 and 1.42 for predicting no change", "least_change_taken_as_resolved": "0.95 eV"}}}, "known_limit": "Our DFT code often warns that a k-mesh, which is shifted off Γ, lacks the crystal's symmetry. For 107 bulk crystals with that warning, the HSE06 gaps were within 0.1 eV of VASP's. Its effect on the slabs is untested.", "warnings": ["Nothing tests how far the two crystals would react in time, or whether this interface could be grown. Other faces, endings or oxygen contents can give very different values."], "caution": "Some of these results are doubtful; see the notes after them.", "substrate": {"formula": "BaAu2P4", "space_group": "Fddd", "lattice_lengths_A": [6.518, 8.895, 21.862], "face": "(011)", "cells_in_the_ending": 1, "outer_planes_before_relaxing": "Au₂P₂, P₂ at 1.3 Å, Ba₂ at 1.6 Å, P₂ at 1.9 Å", "on_the_relaxed_bare_face": "each element's outermost atom lies at a depth of 0.0 Å for P, 0.3 Å for Au and 1.6 Å for Ba", "hse06_gap_eV": 0.77, "r2scan_rvv10_gap_without_spin_orbit_coupling_eV": 0.48, "spin_orbit_coupling_included": true, "bare_ionisation_energy_eV": 5.07, "bare_electron_affinity_eV": 4.3}, "film": {"formula": "BN", "space_group": "P6_3/mmc", "lattice_lengths_A": [2.502, 2.502, 6.471], "face": "(0001)", "cells_in_the_ending": 1, "outer_planes_before_relaxing": "BN, BN at 3.2 Å", "on_the_relaxed_bare_face": "each element's outermost atom lies at a depth of 0.0 Å for N and 0.0 Å for B", "note": "The lattice lengths are the unstrained crystal's, and the bare levels the strained film's.", "hse06_gap_eV": 5.52, "r2scan_rvv10_gap_without_spin_orbit_coupling_eV": 4.72, "spin_orbit_coupling_included": false, "bare_ionisation_energy_eV": 6.72, "bare_electron_affinity_eV": 1.21}, "fit": "14 cells of BN(0001) on 1 of BaAu₂P₄(011), with [5-4-10] along [100], in 76.9 Å² and 252 atoms; the film is strained by +2.9% and −1.6% in the plane and +0.7% along its normal", "values": {"valence_offset_eV": -2.18, "conduction_offset_eV": 2.57, "work_of_separation_J_per_m2": 0.31, "shortest_distance_across_A": 3.23, "interface_dipole_eV": -0.53, "alignment": "straddling (type I), with the lower conduction edge in BaAu₂P₄ and the higher valence edge in BaAu₂P₄"}, "standard_errors": {}, "definitions": {"valence_offset_eV": "The film's valence edge less the substrate's.", "conduction_offset_eV": "The film's conduction edge less the substrate's.", "work_of_separation_J_per_m2": "The energy to part the interface into two relaxed slabs, with the film still strained.", "shortest_distance_across_A": "The shortest distance between an atom of the substrate and one of the film.", "interface_dipole_eV": "How far joining raises the film's levels against the substrate's, from where a common vacuum level puts them."}, "search": ["the learned potential PET-MAD, with D3's dispersion, relaxed 32 placings, and has a work of separation of 0.32 J/m² for this one", "BaAu₂P₄ ends, before relaxing and in one cell of its face, in Au₂P₂, P₂ at 1.3 Å, Ba₂ at 1.6 Å, P₂ at 1.9 Å", "BN ends, before relaxing and in one cell of its face, in BN, BN at 3.2 Å"], "other_endings": [], "bonding": "shortest distance across 3.23 Å (N–P, the film's atom first); contacts within 1.17 times their covalent radii and 0.7 Å of both atoms' shortest: none", "structure": {"cell_A": [[6.518, 0.0, 0.0], [0.0, 11.801, 0.0], [0.0, 0.0, 57.6]], "symbols": "P P Au Au P P Ba Ba P P Au Au P P P P Au Au P P Ba Ba P P Au Au P P P P Au Au P P Ba Ba P P Au Au P P P P Au Au P P Ba Ba P P Au Au P P P P Au Au P P Ba Ba P P Au Au P P P P Au Au P P Ba Ba P P Au Au P P B N B N B N B N B N B N B N B N B N B N B N B N B N B N B N B N B N B N B N B N B N B N B N B N B N B N B N B N B N B N B N B N B N B N B N B N B N B N B N B N B N B N B N B N B N B N B N B N B N B N B N B N B N B N B N B N B N B N B N B N B N B N B N B N B N B N B N B N B N B N B N B N B N B N B N B N B N B N B N B N B N B N B N B N", "substrate_atoms": 84, "positions_from_the_learned_potential_A": [[2.77, 2.23, 7.19], [5.36, 8.13, 7.21], [3.52, 6.73, 7.49], [4.62, 0.84, 7.49], [0.16, 11.74, 8.29], [1.46, 5.84, 8.3], [5.12, 4.1, 8.72], [3.01, 10.01, 8.71], [1.22, 1.88, 8.67], [0.42, 7.78, 8.67], [5.0, 7.4, 10.0], [3.14, 1.5, 10.01], [6.05, 11.2, 10.32], [2.1, 5.3, 10.33], [5.17, 1.25, 11.19], [2.98, 7.15, 11.19], [0.03, 5.11, 11.49], [1.6, 11.01, 11.49], [3.66, 10.35, 12.53], [4.49, 4.45, 12.53], [1.63, 2.48, 12.83], [0.0, 8.38, 12.83], [4.49, 0.51, 13.13], [3.66, 6.41, 13.13], [1.63, 5.79, 14.18], [0.0, 11.69, 14.18], [2.86, 9.58, 14.42], [5.28, 3.68, 14.42], [2.03, 11.4, 15.36], [6.12, 5.5, 15.36], [3.26, 3.39, 15.6], [4.89, 9.29, 15.6], [0.4, 8.67, 16.65], [1.23, 2.77, 16.65], [4.89, 0.8, 16.95], [3.26, 6.7, 16.95], [1.23, 10.63, 17.25], [0.4, 4.73, 17.25], [4.89, 4.11, 18.3], [3.26, 10.01, 18.3], [6.12, 7.9, 18.54], [2.03, 2.0, 18.54], [5.28, 9.73, 19.48], [2.86, 3.83, 19.48], [6.52, 1.72, 19.72], [1.63, 7.62, 19.72], [3.66, 7.0, 20.77], [4.49, 1.1, 20.77], [1.63, 10.93, 21.07], [0.0, 5.03, 21.07], [4.49, 8.96, 21.37], [3.66, 3.06, 21.37], [1.63, 2.44, 22.42], [0.0, 8.34, 22.42], [2.86, 6.23, 22.66], [5.28, 0.33, 22.66], [2.03, 8.05, 23.6], [6.12, 2.15, 23.6], [3.26, 0.04, 23.84], [4.89, 5.94, 23.84], [0.4, 5.32, 24.89], [1.23, 11.22, 24.89], [4.89, 9.25, 25.19], [3.26, 3.35, 25.19], [1.23, 7.28, 25.49], [0.4, 1.38, 25.49], [4.84, 0.72, 26.52], [3.29, 6.62, 26.53], [6.24, 4.58, 26.83], [1.9, 10.47, 26.83], [5.36, 6.43, 27.7], [2.78, 0.52, 27.69], [6.4, 10.2, 28.02], [1.74, 4.3, 28.02], [3.72, 3.94, 29.29], [4.42, 9.83, 29.28], [1.85, 7.58, 29.29], [6.27, 1.67, 29.25], [4.71, 5.89, 29.74], [3.42, 11.78, 29.73], [1.37, 10.86, 30.52], [0.24, 4.96, 30.51], [2.1, 3.52, 30.65], [6.02, 9.45, 30.69], [4.81, 11.25, 50.41], [3.89, 10.12, 50.41], [3.86, 10.14, 47.07], [4.78, 11.27, 47.07], [4.79, 11.25, 43.69], [3.86, 10.12, 43.69], [3.86, 10.12, 40.43], [4.78, 11.25, 40.43], [4.85, 11.24, 37.06], [3.93, 10.11, 37.06], [3.95, 10.1, 33.7], [4.87, 11.23, 33.72], [0.16, 9.56, 50.41], [5.75, 8.43, 50.41], [5.72, 8.46, 47.07], [0.12, 9.59, 47.07], [0.13, 9.57, 43.69], [5.73, 8.44, 43.69], [5.73, 8.44, 40.43], [0.13, 9.57, 40.43], [0.2, 9.55, 37.06], [5.79, 8.42, 37.07], [5.81, 8.41, 33.74], [0.21, 9.54, 33.79], [2.49, 10.41, 50.41], [1.56, 9.28, 50.41], [1.53, 9.3, 47.07], [2.45, 10.43, 47.07], [2.46, 10.41, 43.69], [1.54, 9.28, 43.69], [1.54, 9.28, 40.43], [2.46, 10.41, 40.43], [2.53, 10.4, 37.06], [1.6, 9.27, 37.07], [1.62, 9.26, 33.72], [2.54, 10.39, 33.71], [6.21, 7.04, 50.41], [5.29, 5.91, 50.41], [5.25, 5.93, 47.07], [6.18, 7.06, 47.07], [6.18, 7.04, 43.69], [5.26, 5.91, 43.69], [5.26, 5.91, 40.43], [6.18, 7.04, 40.43], [6.25, 7.03, 37.06], [5.33, 5.9, 37.06], [5.34, 5.89, 33.71], [6.27, 7.01, 33.73], [2.02, 7.88, 50.41], [1.1, 6.75, 50.41], [1.06, 6.77, 47.07], [1.99, 7.9, 47.07], [1.99, 7.88, 43.69], [1.07, 6.75, 43.69], [1.07, 6.75, 40.43], [1.99, 7.88, 40.43], [2.06, 7.87, 37.06], [1.14, 6.74, 37.06], [1.16, 6.73, 33.72], [2.08, 7.86, 33.67], [4.35, 8.72, 50.41], [3.43, 7.59, 50.41], [3.39, 7.62, 47.07], [4.31, 8.75, 47.07], [4.32, 8.72, 43.69], [3.4, 7.59, 43.69], [3.4, 7.6, 40.43], [4.32, 8.73, 40.43], [4.38, 8.71, 37.06], [3.46, 7.58, 37.06], [3.48, 7.57, 33.68], [4.4, 8.7, 33.71], [5.74, 4.51, 50.41], [4.82, 3.38, 50.41], [4.79, 3.4, 47.07], [5.71, 4.53, 47.07], [5.72, 4.51, 43.69], [4.8, 3.38, 43.69], [4.79, 3.38, 40.43], [5.71, 4.51, 40.43], [5.78, 4.5, 37.06], [4.86, 3.36, 37.06], [4.88, 3.36, 33.7], [5.8, 4.48, 33.72], [1.55, 5.35, 50.41], [0.63, 4.22, 50.41], [0.6, 4.24, 47.07], [1.52, 5.37, 47.07], [1.53, 5.35, 43.69], [0.61, 4.22, 43.69], [0.6, 4.22, 40.43], [1.52, 5.35, 40.43], [1.59, 5.34, 37.06], [0.67, 4.21, 37.06], [0.69, 4.2, 33.75], [1.61, 5.33, 33.75], [3.88, 6.19, 50.41], [2.96, 5.06, 50.41], [2.93, 5.09, 47.07], [3.85, 6.22, 47.07], [3.85, 6.19, 43.69], [2.93, 5.06, 43.69], [2.93, 5.07, 40.43], [3.85, 6.2, 40.43], [3.92, 6.18, 37.07], [3.0, 5.05, 37.06], [3.02, 5.04, 33.72], [3.94, 6.17, 33.69], [5.28, 1.98, 50.41], [4.36, 0.85, 50.41], [4.32, 0.87, 47.07], [5.24, 2.0, 47.07], [5.25, 1.98, 43.69], [4.33, 0.85, 43.69], [4.33, 0.85, 40.43], [5.25, 1.98, 40.43], [5.32, 1.97, 37.06], [4.4, 0.84, 37.06], [4.41, 0.83, 33.69], [5.33, 1.96, 33.68], [1.09, 2.82, 50.41], [0.17, 1.69, 50.41], [0.13, 1.72, 47.07], [1.05, 2.84, 47.07], [1.06, 2.82, 43.69], [0.14, 1.69, 43.69], [0.14, 1.7, 40.43], [1.06, 2.83, 40.43], [1.12, 2.81, 37.06], [0.21, 1.68, 37.06], [0.22, 1.67, 33.74], [1.14, 2.8, 33.77], [3.42, 3.66, 50.41], [2.5, 2.53, 50.41], [2.46, 2.56, 47.07], [3.38, 3.69, 47.07], [3.39, 3.67, 43.69], [2.47, 2.54, 43.69], [2.47, 2.54, 40.43], [3.39, 3.67, 40.43], [3.45, 3.65, 37.06], [2.53, 2.52, 37.06], [2.55, 2.51, 33.74], [3.47, 3.64, 33.73], [0.62, 0.29, 50.41], [6.22, 10.96, 50.41], [6.19, 10.99, 47.07], [0.59, 0.32, 47.07], [0.6, 0.29, 43.69], [6.19, 10.96, 43.69], [6.19, 10.97, 40.43], [0.59, 0.3, 40.43], [0.66, 0.28, 37.06], [6.26, 10.95, 37.06], [6.27, 10.94, 33.75], [0.68, 0.27, 33.75], [2.95, 1.13, 50.41], [2.03, 0.0, 50.41], [2.0, 0.03, 47.07], [2.92, 1.16, 47.07], [2.92, 1.14, 43.69], [2.0, 0.01, 43.69], [2.0, 0.01, 40.43], [2.92, 1.14, 40.43], [2.99, 1.12, 37.06], [2.07, 11.79, 37.06], [2.09, 11.79, 33.73], [3.01, 1.11, 33.71]], "relaxed_positions_A": [[2.77, 2.23, 7.19], [5.36, 8.13, 7.21], [3.52, 6.73, 7.49], [4.62, 0.84, 7.49], [0.16, 11.74, 8.29], [1.46, 5.84, 8.3], [5.12, 4.1, 8.72], [3.01, 10.01, 8.71], [1.22, 1.88, 8.67], [0.42, 7.78, 8.67], [5.0, 7.4, 10.0], [3.14, 1.5, 10.01], [6.05, 11.2, 10.32], [2.1, 5.3, 10.33], [5.17, 1.25, 11.19], [2.98, 7.15, 11.19], [0.03, 5.11, 11.49], [1.6, 11.01, 11.49], [3.66, 10.35, 12.53], [4.49, 4.45, 12.53], [1.63, 2.48, 12.83], [0.0, 8.38, 12.83], [4.49, 0.51, 13.13], [3.66, 6.41, 13.13], [1.63, 5.79, 14.18], [0.0, 11.69, 14.18], [2.86, 9.58, 14.42], [5.28, 3.68, 14.42], [2.03, 11.4, 15.36], [6.12, 5.5, 15.36], [3.26, 3.39, 15.6], [4.89, 9.29, 15.6], [0.4, 8.67, 16.65], [1.23, 2.77, 16.65], [4.89, 0.8, 16.95], [3.26, 6.7, 16.95], [1.23, 10.63, 17.25], [0.4, 4.73, 17.25], [4.89, 4.11, 18.3], [3.26, 10.01, 18.3], [6.12, 7.9, 18.54], [2.03, 2.0, 18.54], [5.28, 9.73, 19.48], [2.86, 3.83, 19.48], [6.52, 1.72, 19.72], [1.63, 7.62, 19.72], [3.66, 7.0, 20.77], [4.49, 1.1, 20.77], [1.63, 10.93, 21.07], [0.0, 5.03, 21.07], [4.49, 8.96, 21.37], [3.66, 3.06, 21.37], [1.63, 2.44, 22.42], [0.0, 8.34, 22.42], [2.86, 6.23, 22.66], [5.28, 0.33, 22.66], [2.03, 8.05, 23.6], [6.12, 2.15, 23.6], [3.26, 0.04, 23.84], [4.89, 5.94, 23.84], [0.4, 5.32, 24.89], [1.23, 11.22, 24.89], [4.89, 9.25, 25.19], [3.26, 3.35, 25.19], [1.23, 7.28, 25.49], [0.4, 1.38, 25.49], [4.85, 0.71, 26.52], [3.29, 6.61, 26.52], [6.24, 4.6, 26.84], [1.91, 10.5, 26.84], [5.36, 6.48, 27.7], [2.79, 0.58, 27.71], [6.37, 10.27, 27.99], [1.77, 4.37, 28.0], [3.75, 3.96, 29.3], [4.41, 9.85, 29.3], [1.82, 7.65, 29.2], [6.31, 1.74, 29.2], [4.69, 5.93, 29.74], [3.46, 11.83, 29.74], [1.38, 10.96, 30.49], [0.25, 5.05, 30.5], [2.07, 3.56, 30.6], [6.08, 9.49, 30.63], [4.81, 11.26, 50.29], [3.89, 10.13, 50.29], [3.86, 10.16, 46.95], [4.78, 11.29, 46.95], [4.78, 11.26, 43.57], [3.86, 10.13, 43.57], [3.86, 10.14, 40.31], [4.78, 11.27, 40.31], [4.86, 11.23, 37.03], [3.94, 10.1, 37.03], [3.93, 10.12, 33.72], [4.85, 11.25, 33.72], [0.16, 9.58, 50.29], [5.75, 8.45, 50.29], [5.72, 8.47, 46.95], [0.12, 9.6, 46.95], [0.13, 9.58, 43.57], [5.72, 8.45, 43.57], [5.72, 8.45, 40.31], [0.13, 9.58, 40.31], [0.21, 9.55, 37.03], [5.81, 8.42, 37.03], [5.79, 8.44, 33.75], [0.2, 9.57, 33.8], [2.48, 10.42, 50.29], [1.56, 9.29, 50.29], [1.53, 9.32, 46.95], [2.45, 10.44, 46.95], [2.46, 10.42, 43.57], [1.53, 9.29, 43.57], [1.53, 9.29, 40.31], [2.45, 10.42, 40.31], [2.54, 10.39, 37.03], [1.61, 9.26, 37.03], [1.6, 9.28, 33.75], [2.52, 10.41, 33.72], [6.21, 7.05, 50.29], [5.29, 5.92, 50.29], [5.25, 5.94, 46.95], [6.17, 7.07, 46.95], [6.18, 7.05, 43.57], [5.26, 5.92, 43.57], [5.26, 5.92, 40.31], [6.18, 7.05, 40.31], [6.26, 7.02, 37.03], [5.34, 5.89, 37.03], [5.33, 5.91, 33.73], [6.25, 7.04, 33.75], [2.02, 7.89, 50.29], [1.1, 6.76, 50.29], [1.06, 6.79, 46.95], [1.98, 7.92, 46.95], [1.99, 7.89, 43.57], [1.07, 6.76, 43.57], [1.07, 6.77, 40.31], [1.99, 7.9, 40.31], [2.07, 7.86, 37.03], [1.15, 6.73, 37.03], [1.14, 6.75, 33.75], [2.05, 7.88, 33.71], [4.35, 8.73, 50.29], [3.42, 7.6, 50.29], [3.39, 7.63, 46.95], [4.31, 8.76, 46.95], [4.32, 8.74, 43.57], [3.4, 7.61, 43.57], [3.4, 7.61, 40.31], [4.32, 8.74, 40.31], [4.4, 8.7, 37.03], [3.48, 7.58, 37.03], [3.46, 7.59, 33.72], [4.39, 8.72, 33.73], [5.74, 4.52, 50.29], [4.82, 3.39, 50.29], [4.79, 3.41, 46.95], [5.71, 4.54, 46.95], [5.71, 4.52, 43.57], [4.79, 3.39, 43.57], [4.79, 3.39, 40.31], [5.71, 4.52, 40.31], [5.79, 4.49, 37.03], [4.87, 3.36, 37.03], [4.86, 3.38, 33.71], [5.78, 4.51, 33.73], [1.55, 5.36, 50.29], [0.63, 4.23, 50.29], [0.6, 4.26, 46.95], [1.52, 5.39, 46.95], [1.52, 5.36, 43.57], [0.6, 4.23, 43.57], [0.6, 4.24, 40.31], [1.52, 5.37, 40.31], [1.6, 5.33, 37.03], [0.68, 4.2, 37.03], [0.67, 4.22, 33.76], [1.59, 5.35, 33.78], [3.88, 6.21, 50.29], [2.96, 5.08, 50.29], [2.92, 5.1, 46.95], [3.85, 6.23, 46.95], [3.85, 6.21, 43.57], [2.93, 5.08, 43.57], [2.93, 5.08, 40.31], [3.85, 6.21, 40.31], [3.93, 6.18, 37.03], [3.01, 5.04, 37.03], [3.0, 5.06, 33.74], [3.92, 6.2, 33.72], [5.28, 1.99, 50.29], [4.36, 0.86, 50.29], [4.32, 0.89, 46.95], [5.24, 2.01, 46.95], [5.25, 1.99, 43.57], [4.33, 0.86, 43.57], [4.33, 0.87, 40.31], [5.25, 2.0, 40.31], [5.33, 1.96, 37.03], [4.41, 0.83, 37.03], [4.39, 0.85, 33.7], [5.32, 1.98, 33.68], [1.09, 2.83, 50.29], [0.17, 1.7, 50.29], [0.13, 1.73, 46.95], [1.05, 2.86, 46.95], [1.06, 2.84, 43.57], [0.14, 1.71, 43.57], [0.14, 1.71, 40.31], [1.06, 2.84, 40.31], [1.14, 2.8, 37.03], [0.22, 1.67, 37.03], [0.21, 1.69, 33.73], [1.12, 2.82, 33.77], [3.41, 3.68, 50.29], [2.49, 2.55, 50.29], [2.46, 2.57, 46.95], [3.38, 3.7, 46.95], [3.39, 3.68, 43.57], [2.47, 2.55, 43.57], [2.46, 2.55, 40.31], [3.38, 3.68, 40.31], [3.47, 3.64, 37.03], [2.54, 2.52, 37.03], [2.53, 2.53, 33.73], [3.45, 3.66, 33.74], [0.62, 0.3, 50.29], [6.22, 10.98, 50.29], [6.18, 11.0, 46.95], [0.59, 0.33, 46.95], [0.59, 0.31, 43.57], [6.19, 10.98, 43.57], [6.19, 10.98, 40.31], [0.59, 0.31, 40.31], [0.67, 0.27, 37.03], [6.27, 10.95, 37.03], [6.26, 10.96, 33.75], [0.66, 0.29, 33.74], [2.95, 1.15, 50.29], [2.03, 0.02, 50.29], [1.99, 0.04, 46.95], [2.91, 1.17, 46.95], [2.92, 1.15, 43.57], [2.0, 0.02, 43.57], [2.0, 0.02, 40.31], [2.92, 1.15, 40.31], [3.0, 1.12, 37.03], [2.08, 11.79, 37.03], [2.07, 11.81, 33.72], [2.99, 1.13, 33.72]], "largest_force_eV_per_A": 0.099}, "notes_on_the_results": {"warnings": ["Alone, the slab of BaAu₂P₄ has states deep in its gap, as a face that isn't fully reconstructed does. Its bare levels, the dipole and the work may therefore be far from a real surface's, and so may the line-up where the crystals hardly bond.", "The joined cell has next to no gap in r²SCAN, so the offsets depend on how the states there are filled."]}, "run_times": ["structure search with the learned potential PET-MAD and D3 (252 atoms): 890 s on 16 vCPUs (AMD EPYC).", "r²SCAN+rVV10 potentials and edges of a bulk crystal in our DFT code, 2 runs (4 to 14 atoms): 3 to 11 s each on 16 vCPUs (AMD EPYC).", "HSE06 band edges of a bulk crystal in our DFT code, 2 runs (4 to 14 atoms): 4 to 13 s each on 16 vCPUs (AMD EPYC).", "r²SCAN+rVV10 relaxation of a slab in our DFT code, 3 runs (84 to 252 atoms): 72 to 1,406 s each on 16 vCPUs (AMD EPYC).", "r²SCAN+rVV10 single point of a slab in our DFT code, 3 runs (84 to 252 atoms): 48 to 660 s each on 16 vCPUs (AMD EPYC, Intel Xeon)."]}